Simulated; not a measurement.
{"series": "Ge in conducting borides, oxides and phosphides, between the sites", "what_changes": "the host", "about": "These values are gathered from the members' own records, and the series may have further members that aren't given here. A pair of members is compared in the methods that have both. The methods disagree on it if two put it in opposite orders, each by more than any stated margin, and it's otherwise too close to tell if one is within that margin. Signs are counted likewise. A percentage is null where the mean size is within the margin. Agreement between methods doesn't show that they're right.", "quantities": [{"quantity": "the solution energy from the guest's element, in eV", "methods_and_checks": [{"for": ["TiB₂", "ZrB₂", "NbB₂", "MoP", "HfB₂", "TaB₂", "IrO₂"], "about": "Calculated in the DFT code at 0 K, at r²SCAN's structures, which began from a learned potential's search. The other methods are single points. These solution energies haven't been checked against measurements."}, {"for": ["RuO₂"], "about": "The other methods are single points. These solution energies haven't been checked against measurements."}], "members": [{"member": "TiB₂", "note": "In its lowest form the guest has taken a host atom's site, and pushed that atom out. Its own record lists a doubt.", "r²SCAN": 9.87, "PBEsol": 9.45, "RPBE": 9.53, "optB86b-vdW": 9.5}, {"member": "ZrB₂", "note": "In its lowest form the guest has taken a host atom's site, and pushed that atom out. Its own record lists a doubt.", "r²SCAN": 8.57, "PBEsol": 8.5, "RPBE": 8.43, "optB86b-vdW": 8.41}, {"member": "NbB₂", "note": "In its lowest form the guest has taken a host atom's site, and pushed that atom out. Its own record lists a doubt.", "r²SCAN": 9.38, "PBEsol": 9.37, "RPBE": 9.19, "optB86b-vdW": 9.19}, {"member": "MoP", "note": "In its lowest form the guest has taken a host atom's site, and pushed that atom out.", "r²SCAN": 5.96, "PBEsol": 5.72, "RPBE": 5.61, "optB86b-vdW": 5.72}, {"member": "RuO₂"}, {"member": "HfB₂", "note": "In its lowest form the guest has taken a host atom's site, and pushed that atom out. Its own record lists a doubt.", "r²SCAN": 10.11, "PBEsol": 9.86, "RPBE": 9.7, "optB86b-vdW": 9.76}, {"member": "TaB₂", "note": "In its lowest form the guest has taken a host atom's site, and pushed that atom out. Its own record lists a doubt.", "r²SCAN": 9.86, "PBEsol": 9.83, "RPBE": 9.49, "optB86b-vdW": 9.6}, {"member": "IrO₂", "r²SCAN": 3.26, "PBEsol": 3.44, "RPBE": 3.25, "optB86b-vdW": 3.32}]}, {"quantity": "the migration barrier as an interstitial, along the easiest direction, in eV", "methods_and_checks": [{"for": ["TiB₂", "ZrB₂", "NbB₂", "MoP", "HfB₂", "TaB₂", "IrO₂"], "about": "Calculated in the DFT code at 0 K, at r²SCAN's structures, which began from a learned potential's search. The other methods are single points. Interstitials' barriers in compounds haven't been checked against measurements."}, {"for": ["RuO₂"], "about": "The other methods are single points. Interstitials' barriers in compounds haven't been checked against measurements."}], "members": [{"member": "TiB₂", "note": "In its lowest form the guest has taken a host atom's site, and pushed that atom out. Its own record lists a doubt.", "r²SCAN": 3.68, "PBEsol": 3.65, "RPBE": 3.47, "optB86b-vdW": 3.51}, {"member": "ZrB₂", "note": "In its lowest form the guest has taken a host atom's site, and pushed that atom out. Its own record lists a doubt.", "r²SCAN": 4.86, "PBEsol": 4.72, "RPBE": 4.64, "optB86b-vdW": 4.72}, {"member": "NbB₂", "note": "In its lowest form the guest has taken a host atom's site, and pushed that atom out. Its own record lists a doubt.", "r²SCAN": 3.44, "PBEsol": 3.54, "RPBE": 3.21, "optB86b-vdW": 3.31}, {"member": "MoP", "note": "In its lowest form the guest has taken a host atom's site, and pushed that atom out.", "r²SCAN": 1.39, "PBEsol": 1.43, "RPBE": 1.5, "optB86b-vdW": 1.49}, {"member": "RuO₂"}, {"member": "HfB₂", "note": "In its lowest form the guest has taken a host atom's site, and pushed that atom out. Its own record lists a doubt.", "r²SCAN": 4.75, "PBEsol": 4.67, "RPBE": 4.54, "optB86b-vdW": 4.62}, {"member": "TaB₂", "note": "In its lowest form the guest has taken a host atom's site, and pushed that atom out. Its own record lists a doubt.", "r²SCAN": 3.03, "PBEsol": 3.11, "RPBE": 2.77, "optB86b-vdW": 2.88}, {"member": "IrO₂", "r²SCAN": 0.94, "PBEsol": 1.15, "RPBE": 1.06, "optB86b-vdW": 1.16}]}]}